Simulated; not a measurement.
{"formula": "PdSiTe3", "space_group": "C2/m", "property": "orbital make-up of the electronic states", "method": {"name": "r²SCAN+rVV10, with Löwdin's projections of the states", "program": "our DFT code", "known_error": "In our tests on 61 crystals, our DFT code and VASP agreed within 0.05 eV on a centre and 1 point on a share nine times in ten, but another choice of orbitals often changes a share by 10 to 60% of itself, and typically moves a centre by 0.1 eV, or by 0.3 for an early metal's d and 0.7 for a metal's p."}, "notes": ["Our DFT code projects the states on free atoms' orbitals, made orthogonal by Löwdin's method, and our own script averages over energy, so counts and shares are approximate.", "A shell's centre is the mean energy of the middle 80% of its filled states, over all its element's atoms, and its marks are the means around their 10% and 90% points. Its count includes its share of the bonds, so a formally empty shell has one too.", "Energies are from the valence-band top, and states are counted down to −12 eV, or −17 for Si 3p, Te 5s and Te 5p. A shell may have gaps between its marks, so its centre is a mean and needn't be a level. Weight in a distant band can pull a mark far out, and the centre too.", "The shares of the highest filled and the lowest empty state are means over any states that are degenerate with them. Those within 0.3 eV can differ, since a flatter band nearby can outweigh that state.", "The rest of the states lies in shells that aren't named, such as most elements' outer s, or in no orbital, as between the atoms. Most metals' empty p shells aren't projected on, so their neighbours' counts and shares take in part of that weight.", "These states are calculated without spin–orbit coupling, which would split Te 5p.", "The remaining notes are on the crystal's structure and ground state.", "Without spin–orbit coupling, a narrow gap in r²SCAN+rVV10 of a compound of Sb, Te, Hg or Tl can be too wide as well as too narrow."], "caution": "The crystal's structure or ground state is in some doubt; see the notes after the results.", "values": {"filled_shells": {"Pd 4d": {"electrons_per_atom": 9.3, "centre_eV": -2.63, "lower_mark_eV": -4.5, "upper_mark_eV": -1.3}, "Si 3p": {"electrons_per_atom": 2.5, "centre_eV": null, "lower_mark_eV": null, "upper_mark_eV": -2.0}, "Te 5s": {"electrons_per_atom": 1.8, "centre_eV": -11.2, "lower_mark_eV": -12.7, "upper_mark_eV": -5.4}, "Te 5p": {"electrons_per_atom": 4.2, "centre_eV": -2.79, "lower_mark_eV": -5.7, "upper_mark_eV": -0.6}}, "shares_within_0.3_eV_of_the_valence_band_top_percent": {"Te 5p": 89, "Pd 4d": 7, "Si 3p": 1, "the rest": 3}, "shares_within_0.3_eV_of_the_conduction_band_bottom_percent": {"Te 5p": 55, "Pd 4d": 21, "Si 3p": 6, "Te 5s": 5, "the rest": 13}, "shares_of_the_highest_filled_state_percent": {"Te 5p": 86, "Pd 4d": 11, "the rest": 3}, "shares_of_the_lowest_empty_state_percent": {"Te 5p": 54, "Pd 4d": 28, "Te 5s": 8, "Si 3p": 7, "the rest": 3}}, "structure": {"cell": {"a": 15.757, "b": 3.89, "c": 10.029, "beta": 104.39}, "sites": [["Pd", "4i", 0.1143, 0, 0.4699], ["Si", "4i", 0.4118, 0, 0.1977], ["Te", "4i", 0.131, 0, 0.9677], ["Te", "4i", 0.3143, 0, 0.3628], ["Te", "4i", 0.424, 0, 0.7095]], "relaxed_in": "r²SCAN+rVV10", "starting_structure": "a guess, made by putting other elements into a structure that a learned potential had relaxed, and scaling its cell"}, "ground_state": {"method": "r²SCAN+rVV10", "program": "our DFT code", "energy_above_hull_meV_per_atom": 75, "magnetic_order": "none"}, "notes_on_the_results": {"notes": ["Part of Si 3p lies far down, among the s bands, which pull its lower mark down to −11.5 eV, and can pull its centre too, which comes out at −5.03 eV, so neither is given as a value.", "The remaining notes are on the crystal's structure and ground state.", "The crystal's relaxation moved far from the starting structure."]}, "run_times": {"this_property": ["Our DFT code, r²SCAN+rVV10 single point with density of states (10 atoms, 192 k-points, 1,350-point k-mesh for the density of states): 54 s on 16 vCPUs (AMD EPYC)."]}}